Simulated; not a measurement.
{"material": "C2/c Bi₂Se₃O₁₀(110) on I4/mmm BaO₂(001)", "family": "junctions of semiconductors and insulators", "design": {"substrate": "BaO2", "film": "Bi2Se3O10", "fit": 1}, "method": "One abrupt interface between two stoichiometric slabs in vacuum, at 0 K, with the film strained to the substrate. Indices are on the axes of each space group's standard setting. Each crystal was relaxed beforehand in r²SCAN+rVV10 in VASP. The learned potential PET-MAD ranked its faces and endings, and with D3 chose the arrangement, and but for magnetic metals and some other magnets set the film's thinning and inner displacements and each slab's far face, which DFT holds as they are. r²SCAN+rVV10 in our DFT code (PAW, 480 eV, dipole correction) relaxed up to 6 Å on each side of the interface, and the same atoms of each slab alone, for up to three pairs of endings. The values are those of the pair with the highest work of separation less the cost of its two cuts, which is the potential's less what the bare slabs gain in DFT. Band edges are those of the unstrained bulk crystals in HSE06, plus any spin–orbit shift, lined up by the atoms' potentials in each slab's middle, and followed to the interface along any field there. The spin–orbit shifts of Bi₂Se₃O₁₀ are HSE06's own, on that build. They're how far the whole zone's edges move, against the mean potential, when the coupling is turned on. The spin–orbit shifts of BaO₂ are from r²SCAN in VASP.", "check_against_measurements": {"summary": "The valence offsets were compared with published measurements on 103 pairs, whatever face was measured, and the conduction offsets on 40, many of them derived from measured gaps. They were 0.91 and 0.93 eV off (root mean square). Half of the valence offsets were within 0.38 eV, but 19 missed by over 1 eV, and the worst by 3.9 eV. Sorted afterwards, those with a face that is said to be made neutral by a partly filled plane, or with a warning of a field, did no better than predicting no change, and those with a gap of over 6 eV were about 1.2 eV off. The work and the dipole are unchecked. About a fifth of the library was added after this comparison: most of its magnets, ordered alloys and semimetals, every crystal of over 24 atoms, and those with Pr, Nd or a noble gas.", "properties": {"valence offset": {"bar": "missed, with a mean error in a change of 0.92 eV, against a bar of 0.35 and 1.76 for predicting no change", "least_change_taken_as_resolved": "0.95 eV"}, "conduction offset": {"bar": "missed, with a mean error in a change of 0.70 eV, against a bar of 0.35 and 1.42 for predicting no change", "least_change_taken_as_resolved": "0.95 eV"}}}, "known_limit": "Our DFT code often warns that a k-mesh, which is shifted off Γ, lacks the crystal's symmetry. For 107 bulk crystals with that warning, the HSE06 gaps were within 0.1 eV of VASP's. Its effect on the slabs is untested.", "warnings": ["Only those faces of Bi₂Se₃O₁₀ that have small cells were tried, so it may have one of lower energy.", "Nothing tests how far the two crystals would react in time, or whether this interface could be grown. Other faces, endings or oxygen contents can give very different values."], "caution": "Some of these results are doubtful; see the notes after them.", "substrate": {"formula": "BaO2", "space_group": "I4/mmm", "lattice_lengths_A": [3.79, 3.79, 6.813], "face": "(001)", "cells_in_the_ending": 1, "outer_planes_before_relaxing": "O, Ba at 0.7 Å, O at 1.5 Å", "on_the_relaxed_bare_face": "each element's outermost atom lies at a depth of 0.0 Å for O and 0.8 Å for Ba", "hse06_gap_eV": 3.86, "r2scan_rvv10_gap_without_spin_orbit_coupling_eV": 2.68, "spin_orbit_coupling_included": true, "bare_ionisation_energy_eV": 5.53, "bare_electron_affinity_eV": 1.68}, "film": {"formula": "Bi2Se3O10", "space_group": "C2/c", "lattice_lengths_A": [15.754, 7.417, 8.029], "face": "(110)", "cells_in_the_ending": 1, "outer_planes_before_relaxing": "O, O at 0.3 Å, Se at 0.6 Å, O at 1.0 Å (the cut goes through a plane of O₂, and leaves it partly filled, with O)", "on_the_relaxed_bare_face": "each element's outermost atom lies at a depth of 0.0 Å for O, 0.3 Å for Se and 1.8 Å for Bi", "note": "The lattice lengths are the unstrained crystal's, and the bare levels the strained film's.", "hse06_gap_eV": 4.45, "r2scan_rvv10_gap_without_spin_orbit_coupling_eV": 3.95, "spin_orbit_coupling_included": true, "bare_ionisation_energy_eV": 7.92, "bare_electron_affinity_eV": 3.48}, "fit": "2 cells of Bi₂Se₃O₁₀(110) on 9 of BaO₂(001), with [1-10] along [120], in 129.3 Å² and 342 atoms; the film is strained by +1.7% and −3.0% in the plane and +1.4% along its normal", "values": {"valence_offset_eV": -1.37, "conduction_offset_eV": -0.78, "work_of_separation_J_per_m2": 0.39, "shortest_distance_across_A": 2.21, "interface_dipole_eV": 1.02, "alignment": "staggered (type II), with the lower conduction edge in Bi₂Se₃O₁₀ and the higher valence edge in BaO₂"}, "standard_errors": {}, "definitions": {"valence_offset_eV": "The film's valence edge less the substrate's.", "conduction_offset_eV": "The film's conduction edge less the substrate's.", "work_of_separation_J_per_m2": "The energy to part the interface into two relaxed slabs, with the film still strained.", "shortest_distance_across_A": "The shortest distance between an atom of the substrate and one of the film.", "interface_dipole_eV": "How far joining raises the film's levels against the substrate's, from where a common vacuum level puts them."}, "search": ["the learned potential PET-MAD, with D3's dispersion, relaxed 32 placings, and has a work of separation of 0.43 J/m² for this one", "BaO₂ ends, before relaxing and in one cell of its face, in O, Ba at 0.7 Å, O at 1.5 Å", "Bi₂Se₃O₁₀ ends, before relaxing and in one cell of its face, in O, O at 0.3 Å, Se at 0.6 Å, O at 1.0 Å (the cut goes through a plane of O₂, and leaves it partly filled, with O)"], "other_endings": [], "bonding": "shortest distance across 2.21 Å (Se–O, the film's atom first); contacts within 1.17 times their covalent radii and 0.7 Å of both atoms' shortest: Bi–O 0.8 per nm² at 2.24 Å, O–Ba 5.4 per nm² at 2.63–3.17 Å", "structure": {"cell_A": [[3.79, 7.581, 0.0], [-15.161, 3.79, 0.0], [0.0, 0.0, 53.76]], "symbols": "O Ba O O Ba O O Ba O O Ba O O Ba O O Ba O O Ba O O Ba O O Ba O O Ba O O Ba O O Ba O O Ba O O Ba O O Ba O O Ba O O Ba O O Ba O O Ba O O Ba O O Ba O O Ba O O Ba O O Ba O O Ba O O Ba O O Ba O O Ba O O Ba O O Ba O O Ba O O Ba O O Ba O O Ba O O Ba O O Ba O O Ba O O Ba O O Ba O O Ba O O Ba O O Ba O O Ba O O Ba O O Ba O O Ba O O Ba O O Ba O O Ba O O Ba O O Ba O O Ba O O Ba O O Ba O O O Se O Bi Se O O O O Se O O O Bi Bi O O O Se O O O O Se Bi O Se O O O O Se O Bi Se O O O O Se O O O Bi Bi O O O Se O O O O Se Bi O Se O O O O Se O Bi Se O O O O Se O O O Bi Bi O O O Se O O O O Se Bi O Se O O O O Se O Bi Se O O O O Se O O O Bi Bi O O O Se O O O O Se Bi O Se O O O O Se O Bi Se O O O O Se O O O Bi Bi O O O Se O O O O Se Bi O Se O O O O Se O Bi Se O O O O Se O O O Bi Bi O O O Se O O O O Se Bi O Se O O", "substrate_atoms": 162, "positions_from_the_learned_potential_A": [[-7.58, 7.57, 6.69], [-9.48, 5.67, 7.45], [-11.38, 3.78, 8.18], [-9.48, 5.69, 10.09], [-11.37, 3.78, 10.83], [-9.48, 5.69, 11.57], [-7.58, 7.58, 13.48], [-9.48, 5.69, 14.23], [-11.37, 3.79, 14.97], [-9.48, 5.69, 16.89], [-11.37, 3.79, 17.63], [-9.48, 5.69, 18.38], [-7.58, 7.58, 20.3], [-9.47, 5.69, 21.04], [-11.36, 3.81, 21.77], [-9.49, 5.69, 23.62], [-11.36, 3.8, 24.43], [-9.49, 5.7, 25.11], [-11.37, 3.78, 6.69], [-9.48, 9.46, 7.45], [-11.38, 7.57, 8.18], [-9.48, 9.48, 10.09], [-11.37, 7.57, 10.83], [-9.48, 9.48, 11.57], [-11.37, 3.79, 13.48], [-9.48, 9.48, 14.23], [-11.37, 7.58, 14.97], [-9.48, 9.48, 16.89], [-11.37, 7.58, 17.63], [-9.48, 9.48, 18.38], [-11.37, 3.79, 20.3], [-9.48, 9.49, 21.07], [-11.37, 7.58, 21.77], [-9.4, 9.52, 23.62], [-11.34, 7.56, 24.37], [-9.38, 9.52, 25.09], [-3.79, 7.57, 6.69], [-5.69, 5.67, 7.45], [-7.59, 3.78, 8.18], [-5.69, 5.69, 10.09], [-7.58, 3.78, 10.83], [-5.69, 5.69, 11.57], [-3.79, 7.58, 13.48], [-5.69, 5.69, 14.23], [-7.58, 3.79, 14.97], [-5.69, 5.69, 16.89], [-7.58, 3.79, 17.63], [-5.69, 5.69, 18.38], [-3.79, 7.58, 20.3], [-5.68, 5.68, 21.06], [-7.59, 3.8, 21.77], [-5.66, 5.72, 23.61], [-7.62, 3.83, 24.41], [-5.68, 5.71, 25.09], [-7.58, 3.78, 6.69], [-5.69, 9.46, 7.45], [-7.59, 7.57, 8.18], [-5.69, 9.48, 10.09], [-7.58, 7.57, 10.83], [-5.69, 9.48, 11.57], [-7.58, 3.79, 13.48], [-5.69, 9.48, 14.23], [-7.58, 7.58, 14.97], [-5.69, 9.48, 16.89], [-7.58, 7.58, 17.63], [-5.69, 9.48, 18.38], [-7.58, 3.79, 20.3], [-5.69, 9.47, 21.07], [-7.59, 7.58, 21.77], [-5.7, 9.46, 23.66], [-7.57, 7.57, 24.49], [-5.68, 9.48, 25.14], [-0.0, 7.57, 6.69], [-1.9, 5.67, 7.45], [-3.8, 3.78, 8.18], [-1.9, 5.69, 10.09], [-3.79, 3.78, 10.83], [-1.9, 5.69, 11.57], [-0.0, 7.58, 13.48], [-1.9, 5.69, 14.23], [-3.79, 3.79, 14.97], [-1.9, 5.69, 16.89], [-3.79, 3.79, 17.63], [-1.9, 5.69, 18.38], [-0.0, 7.58, 20.3], [-1.89, 5.67, 21.1], [-3.79, 3.79, 21.78], [-1.89, 5.66, 23.73], [-3.85, 3.78, 24.55], [-1.94, 5.69, 25.21], [-3.79, 3.78, 6.69], [-5.69, 1.88, 7.45], [-3.8, 7.57, 8.18], [-5.69, 1.9, 10.09], [-3.79, 7.57, 10.83], [-5.69, 1.9, 11.57], [-3.79, 3.79, 13.48], [-5.69, 1.9, 14.23], [-3.79, 7.58, 14.97], [-5.69, 1.9, 16.89], [-3.79, 7.58, 17.63], [-5.69, 1.9, 18.38], [-3.79, 3.79, 20.3], [-5.68, 1.89, 21.06], [-3.79, 7.58, 21.77], [-5.74, 1.89, 23.62], [-3.8, 7.57, 24.43], [-5.73, 1.85, 25.09], [-11.37, 7.57, 6.69], [-13.27, 5.67, 7.45], [3.78, 7.57, 8.18], [-13.27, 5.69, 10.09], [3.79, 7.57, 10.83], [-13.27, 5.69, 11.57], [-11.37, 7.58, 13.48], [-13.27, 5.69, 14.23], [-15.16, 3.79, 14.97], [-13.27, 5.69, 16.89], [0.0, 0.0, 17.63], [-13.27, 5.69, 18.38], [-11.37, 7.58, 20.3], [-13.29, 5.68, 21.09], [3.78, 7.58, 21.78], [-13.32, 5.68, 23.73], [-11.37, 11.37, 24.66], [-13.23, 5.7, 25.21], [-11.37, 11.36, 6.69], [1.89, 5.67, 7.45], [-0.01, 3.78, 8.18], [1.89, 5.69, 10.09], [-0.0, 3.78, 10.83], [1.9, 5.69, 11.57], [3.79, 7.58, 13.48], [1.9, 5.69, 14.23], [0.0, 3.79, 14.97], [1.9, 5.69, 16.89], [-0.0, 3.79, 17.63], [1.9, 5.69, 18.38], [3.79, 7.58, 20.3], [1.89, 5.69, 21.08], [0.01, 3.8, 21.78], [1.96, 5.7, 23.71], [-0.02, 3.78, 24.63], [1.87, 5.64, 25.19], [-0.0, 3.78, 6.69], [-1.9, 1.88, 7.45], [-0.01, 7.57, 8.18], [-1.9, 1.9, 10.09], [-0.0, 7.57, 10.83], [-1.9, 1.9, 11.57], [-0.0, 3.79, 13.48], [-1.9, 1.9, 14.23], [0.0, 7.58, 14.97], [-1.9, 1.9, 16.89], [-0.0, 7.58, 17.63], [-1.9, 1.9, 18.38], [-0.0, 3.79, 20.3], [-1.89, 1.89, 21.11], [0.0, 7.58, 21.78], [-1.89, 1.92, 23.74], [0.01, 7.57, 24.51], [-1.91, 1.92, 25.23], [-0.12, 7.87, 47.07], [-7.2, 4.93, 46.4], [-7.98, 6.36, 46.72], [-5.04, 2.99, 46.18], [-1.28, 8.59, 45.25], [-4.35, 4.49, 45.76], [-3.6, 7.16, 45.3], [-2.81, 4.01, 45.23], [-6.04, 8.44, 45.42], [-8.38, 6.77, 45.01], [-4.58, 8.31, 44.67], [-0.61, 6.36, 44.44], [-7.47, 2.12, 44.8], [-5.16, 4.85, 44.26], [-7.3, 4.39, 43.97], [-7.72, 8.45, 43.6], [-4.26, 2.17, 43.23], [-2.21, 4.94, 42.7], [-4.98, 8.08, 43.08], [-1.15, 6.19, 42.89], [-7.11, 6.08, 42.39], [-9.28, 4.07, 41.98], [-6.39, 3.33, 42.12], [-2.08, 7.48, 42.44], [-5.04, 2.43, 41.69], [-4.28, 6.27, 41.55], [-3.95, 3.69, 41.12], [-7.49, 5.65, 40.72], [-6.62, 8.94, 40.74], [-8.59, 6.91, 40.37], [-4.02, 8.18, 40.45], [-5.99, 6.15, 40.08], [-5.12, 9.43, 40.1], [-2.97, 5.72, 39.69], [-2.71, 3.18, 39.29], [-1.85, 6.92, 39.08], [-4.93, 2.09, 38.72], [-10.05, 3.97, 38.7], [-7.24, 3.62, 38.55], [-5.39, 8.97, 38.41], [-5.82, 3.16, 37.84], [-7.64, 7.17, 37.75], [-4.75, 4.41, 37.67], [-2.63, 7.22, 37.58], [-4.81, 6.72, 37.28], [-9.14, 3.03, 36.84], [-1.84, 4.42, 36.54], [-9.19, 5.34, 36.45], [-6.31, 2.58, 36.37], [-8.12, 6.59, 36.28], [-4.75, 8.36, 35.71], [-6.71, 6.13, 35.57], [-3.9, 5.78, 35.42], [-3.33, 1.97, 35.39], [-2.62, 4.72, 35.04], [-1.76, 8.47, 34.83], [-1.5, 5.93, 34.42], [-5.04, 7.9, 34.02], [-7.96, 3.6, 34.03], [-6.13, 9.16, 33.67], [-5.35, 2.84, 33.75], [-3.53, 8.39, 33.38], [-6.45, 4.1, 33.4], [-0.52, 7.96, 32.99], [-9.72, 3.51, 32.6], [-3.22, 1.65, 32.43], [-2.42, 4.24, 31.97], [-7.65, 6.18, 31.94], [-4.66, 5.77, 31.55], [-6.79, 3.64, 31.72], [-3.23, 5.23, 30.94], [-5.19, 9.43, 30.92], [-2.17, 6.49, 30.74], [-4.11, 2.04, 30.98], [-2.71, 8.87, 30.78], [-6.73, 5.22, 30.1], [-8.86, 4.67, 29.82], [-6.94, 7.72, 29.75], [-3.52, 4.53, 29.46], [-5.69, 8.78, 29.46], [-6.46, 2.95, 29.3], [-4.29, 7.97, 29.05], [-1.34, 8.33, 28.96], [-6.22, 9.85, 28.37], [-9.57, 5.14, 28.34], [-3.43, 2.29, 28.77], [-8.43, 6.33, 27.85], [-6.46, 2.65, 27.54], [-7.33, 3.98, 27.1], [-4.81, 3.2, 27.33], [-9.6, 5.98, 47.07], [2.27, 6.83, 46.4], [-2.29, 0.68, 46.72], [-10.73, 8.67, 46.18], [-10.75, 6.69, 45.25], [-10.03, 10.17, 45.76], [-13.07, 5.27, 45.3], [-8.5, 9.69, 45.23], [-0.35, 2.76, 45.42], [-2.7, 1.09, 45.01], [1.11, 2.62, 44.67], [-10.08, 4.46, 44.44], [-13.15, 7.81, 44.8], [-10.84, 10.53, 44.26], [2.18, 6.28, 43.97], [-2.03, 2.76, 43.6], [-9.95, 7.85, 43.23], [-11.68, 3.04, 42.7], [0.71, 2.4, 43.08], [-10.62, 4.29, 42.89], [-1.43, 0.39, 42.39], [0.2, 5.97, 41.98], [-12.07, 9.02, 42.12], [-11.55, 5.58, 42.44], [-10.73, 8.12, 41.69], [-13.75, 4.38, 41.55], [-9.64, 9.37, 41.12], [1.98, 7.55, 40.72], [-0.94, 3.25, 40.74], [-2.9, 1.23, 40.37], [-13.49, 6.28, 40.45], [-0.3, 0.46, 40.08], [0.57, 3.75, 40.1], [-12.45, 3.82, 39.69], [-8.4, 8.86, 39.29], [-11.33, 5.03, 39.08], [-10.61, 7.78, 38.72], [-0.57, 5.87, 38.7], [2.24, 5.52, 38.55], [0.29, 3.29, 38.41], [-11.51, 8.85, 37.84], [-1.95, 1.48, 37.75], [-10.43, 10.09, 37.67], [-12.11, 5.33, 37.58], [-14.29, 4.83, 37.28], [0.34, 4.92, 36.84], [-7.53, 10.11, 36.54], [0.28, 7.23, 36.45], [-12.0, 8.27, 36.37], [-2.44, 0.9, 36.28], [0.93, 2.67, 35.71], [-1.02, 0.44, 35.57], [-13.37, 3.88, 35.42], [-9.02, 7.66, 35.39], [-8.31, 10.41, 35.04], [-11.24, 6.57, 34.83], [-10.98, 4.04, 34.42], [0.65, 2.21, 34.02], [1.52, 5.5, 34.03], [-0.45, 3.47, 33.67], [-11.04, 8.53, 33.75], [-13.01, 6.5, 33.38], [-12.14, 9.78, 33.4], [-9.99, 6.06, 32.99], [-0.24, 5.42, 32.62], [-8.86, 7.26, 32.41], [-8.17, 9.98, 31.98], [-1.95, 0.7, 31.91], [-14.13, 4.1, 31.8], [2.68, 5.58, 31.74], [-12.77, 3.52, 31.08], [0.52, 3.98, 30.54], [-11.62, 4.7, 30.9], [-9.72, 7.65, 30.95], [-12.08, 7.0, 30.72], [2.95, 7.22, 30.15], [0.74, 6.86, 29.64], [-0.94, 2.0, 29.42], [-9.48, 10.54, 29.62], [0.27, 3.11, 29.15], [-11.8, 8.76, 29.29], [-13.44, 6.1, 28.99], [-10.68, 6.38, 28.91], [-0.12, 3.99, 27.84], [-0.47, 6.87, 28.44], [-9.35, 8.22, 28.69], [0.31, 7.69, 27.21], [-12.3, 9.06, 27.55], [3.29, 6.89, 27.6], [-10.93, 8.29, 26.93]], "relaxed_positions_A": [[-7.58, 7.57, 6.69], [-9.48, 5.67, 7.45], [-11.38, 3.78, 8.18], [-9.48, 5.69, 10.09], [-11.37, 3.78, 10.83], [-9.48, 5.69, 11.57], [-7.58, 7.58, 13.48], [-9.48, 5.69, 14.23], [-11.37, 3.79, 14.97], [-9.48, 5.69, 16.89], [-11.37, 3.79, 17.63], [-9.48, 5.69, 18.38], [-7.58, 7.58, 20.3], [-9.47, 5.67, 21.01], [-11.42, 3.76, 21.78], [-9.54, 5.61, 23.62], [-11.3, 3.72, 24.49], [-9.51, 5.68, 25.1], [-11.37, 3.78, 6.69], [-9.48, 9.46, 7.45], [-11.38, 7.57, 8.18], [-9.48, 9.48, 10.09], [-11.37, 7.57, 10.83], [-9.48, 9.48, 11.57], [-11.37, 3.79, 13.48], [-9.48, 9.48, 14.23], [-11.37, 7.58, 14.97], [-9.48, 9.48, 16.89], [-11.37, 7.58, 17.63], [-9.48, 9.48, 18.38], [-11.37, 3.79, 20.3], [-9.47, 9.48, 20.94], [-11.36, 7.61, 21.77], [-9.47, 9.34, 24.6], [-11.46, 7.36, 24.28], [-8.76, 9.42, 25.91], [-3.79, 7.57, 6.69], [-5.69, 5.67, 7.45], [-7.59, 3.78, 8.18], [-5.69, 5.69, 10.09], [-7.58, 3.78, 10.83], [-5.69, 5.69, 11.57], [-3.79, 7.58, 13.48], [-5.69, 5.69, 14.23], [-7.58, 3.79, 14.97], [-5.69, 5.69, 16.89], [-7.58, 3.79, 17.63], [-5.69, 5.69, 18.38], [-3.79, 7.58, 20.3], [-5.68, 5.68, 21.03], [-7.59, 3.79, 21.76], [-5.64, 5.7, 23.62], [-7.62, 3.8, 24.33], [-5.65, 5.64, 25.1], [-7.58, 3.78, 6.69], [-5.69, 9.46, 7.45], [-7.59, 7.57, 8.18], [-5.69, 9.48, 10.09], [-7.58, 7.57, 10.83], [-5.69, 9.48, 11.57], [-7.58, 3.79, 13.48], [-5.69, 9.48, 14.23], [-7.58, 7.58, 14.97], [-5.69, 9.48, 16.89], [-7.58, 7.58, 17.63], [-5.69, 9.48, 18.38], [-7.58, 3.79, 20.3], [-5.68, 9.46, 21.05], [-7.65, 7.61, 21.78], [-5.73, 9.41, 23.67], [-7.5, 7.44, 24.53], [-5.61, 9.45, 25.16], [-0.0, 7.57, 6.69], [-1.9, 5.67, 7.45], [-3.8, 3.78, 8.18], [-1.9, 5.69, 10.09], [-3.79, 3.78, 10.83], [-1.9, 5.69, 11.57], [0.0, 7.58, 13.48], [-1.9, 5.69, 14.23], [-3.79, 3.79, 14.97], [-1.9, 5.69, 16.89], [-3.79, 3.79, 17.63], [-1.9, 5.69, 18.38], [0.0, 7.58, 20.3], [-1.9, 5.67, 21.06], [-3.79, 3.77, 21.78], [-1.88, 5.64, 23.73], [-3.85, 3.78, 24.48], [-1.94, 5.67, 25.22], [-3.79, 3.78, 6.69], [-5.69, 1.88, 7.45], [-3.8, 7.57, 8.18], [-5.69, 1.9, 10.09], [-3.79, 7.57, 10.83], [-5.69, 1.9, 11.57], [-3.79, 3.79, 13.48], [-5.69, 1.9, 14.23], [-3.79, 7.58, 14.97], [-5.69, 1.9, 16.89], [-3.79, 7.58, 17.63], [-5.69, 1.9, 18.38], [-3.79, 3.79, 20.3], [-5.68, 1.89, 21.02], [-3.78, 7.58, 21.77], [-5.76, 1.9, 23.65], [-3.8, 7.55, 24.42], [-5.75, 1.86, 25.13], [-11.37, 7.57, 6.69], [-13.27, 5.67, 7.45], [3.78, 7.57, 8.18], [-13.27, 5.69, 10.09], [3.79, 7.57, 10.83], [-13.27, 5.69, 11.57], [-11.37, 7.58, 13.48], [-13.27, 5.69, 14.23], [-15.16, 3.79, 14.97], [-13.27, 5.69, 16.89], [0.0, 0.0, 17.63], [-13.27, 5.69, 18.38], [-11.37, 7.58, 20.3], [-13.3, 5.67, 21.05], [3.81, 7.51, 21.79], [-13.37, 5.55, 23.73], [-11.43, 11.44, 24.66], [-13.26, 5.63, 25.22], [-11.37, 11.36, 6.69], [1.89, 5.67, 7.45], [-0.01, 3.78, 8.18], [1.89, 5.69, 10.09], [-0.0, 3.78, 10.83], [1.9, 5.69, 11.57], [3.79, 7.58, 13.48], [1.9, 5.69, 14.23], [0.0, 3.79, 14.97], [1.9, 5.69, 16.89], [0.0, 3.79, 17.63], [1.9, 5.69, 18.38], [3.79, 7.58, 20.3], [1.87, 5.69, 21.04], [0.03, 3.79, 21.79], [2.05, 5.7, 23.87], [-0.11, 3.75, 24.59], [1.65, 5.64, 25.3], [-0.0, 3.78, 6.69], [-1.9, 1.88, 7.45], [-0.01, 7.57, 8.18], [-1.9, 1.9, 10.09], [-0.0, 7.57, 10.83], [-1.9, 1.9, 11.57], [0.0, 3.79, 13.48], [-1.9, 1.9, 14.23], [0.0, 7.58, 14.97], [-1.9, 1.9, 16.89], [0.0, 7.58, 17.63], [-1.9, 1.9, 18.38], [0.0, 3.79, 20.3], [-1.89, 1.9, 21.07], [0.01, 7.57, 21.78], [-1.91, 1.88, 23.76], [-0.06, 7.6, 24.44], [-1.96, 1.89, 25.25], [-0.13, 7.97, 46.92], [-7.21, 5.03, 46.25], [-7.99, 6.46, 46.57], [-5.05, 3.09, 46.03], [-1.29, 8.69, 45.1], [-4.36, 4.59, 45.61], [-3.61, 7.26, 45.14], [-2.82, 4.11, 45.08], [-6.05, 8.54, 45.26], [-8.4, 6.87, 44.86], [-4.59, 8.41, 44.52], [-0.62, 6.46, 44.29], [-7.48, 2.22, 44.64], [-5.17, 4.95, 44.11], [-7.31, 4.49, 43.81], [-7.73, 8.55, 43.44], [-4.27, 2.27, 43.08], [-2.22, 5.04, 42.55], [-4.99, 8.18, 42.93], [-1.16, 6.29, 42.73], [-7.12, 6.18, 42.24], [-9.29, 4.17, 41.83], [-6.4, 3.44, 41.97], [-2.09, 7.58, 42.29], [-5.05, 2.53, 41.54], [-4.29, 6.37, 41.4], [-3.97, 3.79, 40.97], [-7.5, 5.75, 40.57], [-6.64, 9.04, 40.58], [-8.6, 7.01, 40.22], [-4.03, 8.28, 40.3], [-6.0, 6.25, 39.93], [-5.13, 9.54, 39.95], [-2.98, 5.82, 39.54], [-2.72, 3.28, 39.13], [-1.86, 7.02, 38.93], [-4.94, 2.19, 38.57], [-10.06, 4.07, 38.55], [-7.25, 3.72, 38.39], [-5.41, 9.07, 38.26], [-5.84, 3.26, 37.68], [-7.65, 7.27, 37.59], [-4.76, 4.51, 37.52], [-2.64, 7.32, 37.42], [-4.83, 6.82, 37.13], [-9.15, 3.13, 36.68], [-1.86, 4.52, 36.39], [-9.2, 5.44, 36.3], [-6.32, 2.69, 36.22], [-8.14, 6.69, 36.13], [-4.77, 8.46, 35.56], [-6.72, 6.23, 35.41], [-3.91, 5.88, 35.27], [-3.34, 2.07, 35.24], [-2.63, 4.82, 34.89], [-1.78, 8.57, 34.67], [-1.51, 6.03, 34.27], [-5.05, 8.0, 33.87], [-7.97, 3.7, 33.88], [-6.15, 9.26, 33.52], [-5.36, 2.94, 33.6], [-3.54, 8.49, 33.23], [-6.47, 4.2, 33.24], [-0.53, 8.06, 32.84], [-9.74, 3.63, 32.41], [-3.21, 1.75, 32.29], [-2.41, 4.36, 31.9], [-7.64, 6.33, 31.79], [-4.65, 5.86, 31.44], [-6.83, 3.78, 31.58], [-3.22, 5.33, 30.84], [-5.2, 9.55, 30.79], [-2.16, 6.6, 30.67], [-4.06, 2.14, 30.82], [-2.73, 8.99, 30.63], [-6.74, 5.42, 29.96], [-8.86, 5.06, 29.56], [-6.92, 7.86, 29.49], [-3.47, 4.62, 29.37], [-5.66, 8.9, 29.3], [-6.52, 3.09, 29.2], [-4.24, 8.08, 28.98], [-1.4, 8.43, 28.82], [-6.06, 10.02, 28.2], [-9.56, 5.43, 28.04], [-3.42, 2.35, 28.61], [-8.52, 6.64, 27.43], [-6.5, 2.85, 27.44], [-7.3, 4.23, 27.04], [-4.83, 3.34, 27.28], [-9.61, 6.08, 46.92], [2.26, 6.93, 46.25], [-2.3, 0.78, 46.57], [-10.74, 8.77, 46.03], [-10.77, 6.79, 45.1], [-10.04, 10.27, 45.61], [-13.08, 5.37, 45.14], [-8.51, 9.79, 45.08], [-0.37, 2.86, 45.26], [-2.71, 1.19, 44.86], [1.1, 2.73, 44.52], [-10.1, 4.57, 44.29], [-13.16, 7.91, 44.64], [-10.86, 10.64, 44.11], [2.17, 6.38, 43.81], [-2.04, 2.86, 43.44], [-9.96, 7.95, 43.08], [-11.69, 3.14, 42.55], [0.7, 2.5, 42.93], [-10.64, 4.39, 42.73], [-1.44, 0.49, 42.24], [0.18, 6.07, 41.83], [-12.09, 9.12, 41.97], [-11.57, 5.68, 42.29], [-10.74, 8.22, 41.54], [-13.76, 4.48, 41.4], [-9.65, 9.47, 40.97], [1.97, 7.65, 40.57], [-0.95, 3.35, 40.58], [-2.92, 1.33, 40.22], [-13.51, 6.38, 40.3], [-0.31, 0.57, 39.93], [0.55, 3.85, 39.95], [-12.46, 3.92, 39.54], [-8.41, 8.97, 39.13], [-11.34, 5.13, 38.93], [-10.63, 7.88, 38.57], [-0.59, 5.97, 38.55], [2.23, 5.62, 38.39], [0.28, 3.39, 38.26], [-11.52, 8.95, 37.68], [-1.96, 1.58, 37.59], [-10.45, 10.2, 37.52], [-12.12, 5.43, 37.42], [-14.3, 4.93, 37.13], [0.33, 5.02, 36.68], [-7.54, 10.21, 36.39], [0.27, 7.34, 36.3], [-12.01, 8.37, 36.22], [-2.45, 1.0, 36.13], [0.92, 2.77, 35.56], [-1.04, 0.55, 35.41], [-13.39, 3.99, 35.27], [-9.03, 7.76, 35.24], [-8.32, 10.51, 34.89], [-11.25, 6.67, 34.67], [-10.99, 4.14, 34.27], [0.64, 2.31, 33.87], [1.5, 5.6, 33.88], [-0.46, 3.57, 33.52], [-11.05, 8.63, 33.6], [-13.02, 6.6, 33.23], [-12.15, 9.88, 33.24], [-10.01, 6.17, 32.84], [-0.24, 5.51, 32.42], [-8.91, 7.4, 32.21], [-8.12, 10.13, 31.8], [-1.92, 0.78, 31.85], [-14.09, 4.19, 31.68], [2.67, 5.68, 31.59], [-12.74, 3.65, 30.9], [0.42, 4.25, 30.31], [-11.58, 4.82, 30.69], [-9.73, 7.75, 30.77], [-11.94, 7.17, 30.37], [2.97, 7.32, 30.0], [0.72, 7.11, 29.6], [-1.02, 2.14, 29.47], [-9.5, 10.68, 29.46], [0.16, 3.23, 29.03], [-11.93, 8.97, 29.03], [-13.56, 6.21, 28.86], [-10.77, 6.6, 28.52], [-0.31, 3.98, 27.67], [-0.52, 6.95, 28.41], [-9.45, 8.64, 27.89], [0.23, 7.68, 27.12], [-12.61, 9.34, 27.31], [3.12, 7.12, 27.44], [-11.26, 8.56, 26.61]], "largest_force_eV_per_A": 0.216}, "notes_on_the_results": {"warnings": ["Bi₂Se₃O₁₀'s bare levels, and so the dipole, are those of its partly filled plane, and may be far from a real surface's. So may the line-up, where the crystals hardly bond.", "The joined cell has rearranged, moving an atom of O in Bi₂Se₃O₁₀ by 1.8 Å, and another search could end elsewhere.", "Alone, the slab of Bi₂Se₃O₁₀ has rearranged, moving an atom of O by 1.4 Å, much as in the joined cell. Its bare levels are that slab's, and the work is measured against it.", "Relaxation hadn't settled in the joined cell (0.22 eV/Å).", "The comparison with measurements had no search of the whole zone, and took every spin–orbit shift from r²SCAN, so it doesn't test how the edges of Bi₂Se₃O₁₀ are found here."]}, "run_times": ["structure search with the learned potential PET-MAD and D3 (342 atoms): 1,691 s on 16 vCPUs (AMD EPYC).", "r²SCAN+rVV10 potentials and edges of a bulk crystal in our DFT code, 2 runs (3 to 30 atoms): 4 to 12 s each on 16 vCPUs (AMD EPYC, Intel Xeon).", "HSE06 band edges of a bulk crystal in our DFT code (3 atoms): 8 s on 16 vCPUs (AMD EPYC).", "HSE06 band edges of a bulk crystal in our DFT code (30 atoms): 10 s on 60 vCPUs (AMD EPYC).", "r²SCAN+rVV10 relaxation of a slab in our DFT code, 5 runs (162 to 342 atoms): 245 to 3,927 s each on 16 vCPUs (AMD EPYC, Intel Xeon).", "r²SCAN+rVV10 single point of a slab in our DFT code (342 atoms): 664 s on 60 vCPUs (Intel Xeon).", "r²SCAN+rVV10 single point of a slab in our DFT code, 2 runs (162 to 180 atoms): 164 to 340 s each on 16 vCPUs (AMD EPYC, Intel Xeon).", "HSE06 band edges of BaO₂, at listed points and over the zone, in our DFT code (3 atoms): 9 s on 16 vCPUs (AMD EPYC).", "HSE06 band edges of Bi₂Se₃O₁₀, at listed points and over the zone, in our DFT code (30 atoms): 31 s on 16 vCPUs (Intel Xeon).", "HSE06 band edges of Bi₂Se₃O₁₀ over the zone, without and with spin–orbit coupling, each started from r²SCAN, in our DFT code (30 atoms): 659 s on 16 vCPUs (Intel Xeon)."]}